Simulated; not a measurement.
{"formula": "CsRb2TaPo4", "space_group": "I-42m", "property": "band gap", "method": {"name": "HSE06, without phonons or spin–orbit coupling, but for the values that name the coupling", "program": "dft", "known_error": "We have no test against measurement on compounds of Po or At, and in our tests on 56 of Tl, Pb or Bi, HSE06 without spin–orbit coupling missed the measured gap by 0.5 eV on average, and was usually too wide."}, "notes": ["The change that spin–orbit coupling makes to the gap is from HSE06 made self-consistent with it.", "In our tests on 16 gaps under 4 eV, HSE06 with the coupling was 0.2 eV narrower than measured on average, and it can be 1 eV narrower in an ionic crystal.", "Coordinates of k are in the reciprocal axes of the conventional cell.", "The remaining notes are on the crystal's structure and ground state.", "One compound that might be among its lowest competing phases, Ta₂₁Po₁₃ (structure by analogy, space group P6mm, with 136 atoms in its primitive cell), went uncalculated, so the energy above the hull may be too low.", "Nearly all the compounds of Po from which the hull is built are copies of like elements' compounds, so a missing competing phase is likelier than usual."], "structure": {"cell": {"a": 8.872, "c": 9.256}, "sites": [["Cs", "2a", 0, 0, 0], ["Rb", "4c", 0, 0.5, 0], ["Ta", "2b", 0, 0, 0.5], ["Po", "8i", 0.1762, 0.1762, 0.3304]], "relaxed_in": "r²SCAN+rVV10", "starting_structure": "a guess, made by putting other elements into another crystal's structure, with its cell estimated from like compounds, by learned potentials and a fit to DFT's volumes"}, "values": {"band_gap_eV": 1.7, "gap_type": "direct", "valence_top_at": "zone-boundary point k = (0, 0, 1)", "conduction_bottom_at": "zone-boundary point k = (0, 0, 1)", "least_direct_gap_eV": 1.7, "band_gap_with_spin_orbit_eV": 1.23, "least_direct_gap_with_spin_orbit_eV": 1.23}, "ground_state": {"method": "r²SCAN+rVV10", "program": "dft", "energy_above_hull_meV_per_atom": 24, "band_gap_eV": 1.31, "band_gap_with_spin_orbit_eV": 0.89, "magnetic_order": "none"}, "run_times": {"this_property": ["HSE06 single point with band energies, 2 runs (8 atoms): 18 s (16 k-points, bands at 1 k-point) and 84 s (45 k-points, bands at 3 k-points) on 16 vCPUs (Intel Xeon).", "HSE06+SOC single point with band energies (8 atoms, 16 k-points, bands at 1 k-point): 3.1 min on 32 vCPUs (Intel Xeon).", "Together these used 2.1 vCPU-hours."]}}